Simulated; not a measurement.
{"subject": "Diffusion of Ni in place of Si, with one Si vacancy, along the (131) twin boundary of TiSi2 (C54)", "series": ["Vacancies, alone or with a guest, diffusing along the (131) twin boundary of TiSi2 (C54), in which the moving element changes", "Diffusion of Ni in place of Si, with one Si vacancy, along grain boundaries of TiSi2 (C54), in which the boundary changes"], "method": "Plane-wave PAW r²SCAN, at a cutoff of 480 eV, with no spin–orbit coupling, zero-point energy, tunnelling or entropy. The periodic cell has 144 sites and one defect, 8.3 Å from its images. Its size is fixed, as are the atoms at its second boundary, 13.7 Å away. The perfect crystal's cell has 96 sites, and meshes that are about as dense. A learned potential proposed the defect's forms and the hops between them, some of several atoms at once, within about 4.5 Å of the boundary. An optimiser of ours then relaxed on r²SCAN's forces the forms that might be lowest, and the forms and saddles of the lowest routes, aiming at 0.03 eV/Å, on 5 k-points and with a Gaussian smearing of 0.25 eV. It passed by those of the host's hops that the potential, corrected by the case's DFT results, put about 0.3 eV or more under their route's top. For some lesser hop it found only a path that stays under the route's top, and no saddle. Hops in which atoms pass from site to site in a ring round the cell, or that take an antisite about half its width from the rest of the defect, were left out. Each relaxed hop was traced from end to end, in steps that move no atom by more than about 1 Å, so a short one may have no points but its ends and its top. No frequencies were calculated. Each energy is a single point on 27 k-points, with a search for lower electronic states, extrapolated from a smearing of 0.15 eV. There the program solves a few k-points and interpolates to the rest, and the search's trials take a coarser mesh. The other methods are such single points on r²SCAN's deciding structures, on 27 k-points, scaled to their own volume of TiSi2: PBEsol (360 eV, lengths × 0.996) and RPBE (360 eV, lengths × 1.0114). Lengths, charges and moments are r²SCAN's. A route is a chain of hops that carries Ni on without end, at least partly along the named direction, and its migration barrier is its highest point over that defect's lowest form. A guest and its vacancy or extra atom travel together, within about half the cell's width, so routes on which they part are left out. Of the host's atoms only Si was sent from site to site, so forms and routes with antisites weren't sought, though any that turned up count. They could raise or lower the barrier. Each migration barrier counts from the lowest state in its own cell, so where the boundary binds the mover it can have a higher one than the crystal and still carry more.", "known_errors": "In random cases without a gap, a second search, twice as hard and on another potential, changed the easiest direction's value by 0.03 eV on average (2% of the mean value), and by over 0.1 eV in 4 of 32, and the other direction's by 0.02 eV on average (1% of the mean value), and by over 0.1 eV in 3 of 32. In tests, mostly of metals' grain boundaries, a new search in a cell of about twice the area changed the easiest direction's value by 0.15 eV on average (8% of the mean value), and by over 0.1 eV in 7 of 12, and the other direction's by 0.13 eV on average (6% of the mean value), and by over 0.1 eV in 3 of 11. One ordered boundary or interface at 0 K isn't a real one, which is more disordered and has many routes. ", "lab_check": "Too few measurements could be compared to pass or fail our migration barriers in conducting compounds. The mean error of r²SCAN was 1.56 eV for 3 loosely measured activation energies of guests in films of TiN (205% of their size, with all of ours too high). Such measurements disagree widely, and a film may have open gaps between its grains.", "clean_boundary": {"method": "r²SCAN", "crystal": "C54", "disorientation_deg": 66.71, "energy_J_m2": 0.543, "excess_volume_A": -0.03, "work_of_separation_J_m2": 3.09, "roomiest_hole_radius_A": 1.89, "roomiest_hole_radius_in_the_bulk_A": 1.74, "repeat_in_coincidence_cells": 1, "found_by": "A search of 1,175 trials on interatomic potentials, ranked by the learned PET-MAD, varied the grains' slide, the boundary's number of atoms and its repeat, at the crystal's composition. r²SCAN relaxed the lowest candidates, and this is the lowest of those that ended soundly, or the simplest that ties with it."}, "in_the_perfect_crystal": [{"defect": "Ni in place of Si, with one Si vacancy", "searched": {"PET-MAD": {"starts": 48, "forms": 29, "paths": 323}, "r²SCAN": {"forms": 6, "paths": 4, "further_tops_looked_at": 14}}, "forms": [{"form": "A", "Ni": {"neighbours_A": {"Si": [2.42, 2.42, 2.42, 2.43], "Ti": [2.5, 2.51]}, "next_atom_beyond_those_A": 3.14, "Voronoi_volume_A3": 15.8, "from_the_nearest_Si_site_A": 1.33, "Bader_charge_e": -0.54, "moment_muB": 0.0}, "emptiest_Si_site_before_it_was_emptied": {"neighbours_A": {"Si": [2.52, 2.52, 2.67, 2.79, 2.79, 3.19, 3.19, 3.19, 3.19], "Ti": [2.55, 2.55, 2.74, 2.74, 2.78]}, "next_atom_beyond_those_A": 4.18, "Voronoi_volume_A3": 13.9}, "nearest_atom_to_that_site_now_A": 1.35, "Ni_to_that_A": 1.35, "over_the_lowest_form_eV": {"r²SCAN": 0.0}}, {"form": "B", "Ni": {"neighbours_A": {"Si": [2.39, 2.51, 2.54, 2.6, 2.65], "Ti": [2.55, 2.63, 2.67, 2.73, 2.84]}, "next_atom_beyond_those_A": 3.21, "Voronoi_volume_A3": 13.4, "from_the_nearest_Si_site_A": 0.13, "Bader_charge_e": -0.61, "moment_muB": 0.0}, "emptiest_Si_site_before_it_was_emptied": {"neighbours_A": {"Si": [2.52, 2.52, 2.67, 2.79, 2.79, 3.19, 3.19, 3.19, 3.19], "Ti": [2.55, 2.55, 2.74, 2.74, 2.78]}, "next_atom_beyond_those_A": 4.18, "Voronoi_volume_A3": 13.9}, "nearest_atom_to_that_site_now_A": 2.54, "Ni_to_that_A": 3.07, "over_the_lowest_form_eV": {"r²SCAN": 0.24}}, {"form": "C", "Ni": {"neighbours_A": {"Si": [2.41, 2.45, 2.46, 2.67, 3.01], "Ti": [2.56, 2.62, 2.69, 2.73, 2.85]}, "next_atom_beyond_those_A": 3.16, "Voronoi_volume_A3": 14.1, "from_the_nearest_Si_site_A": 0.13, "Bader_charge_e": -0.7, "moment_muB": -0.0}, "emptiest_Si_site_before_it_was_emptied": {"neighbours_A": {"Si": [2.52, 2.52, 2.67, 2.79, 2.79, 3.19, 3.19, 3.19, 3.19], "Ti": [2.55, 2.55, 2.74, 2.74, 2.78]}, "next_atom_beyond_those_A": 4.18, "Voronoi_volume_A3": 13.9}, "nearest_atom_to_that_site_now_A": 2.5, "Ni_to_that_A": 2.89, "over_the_lowest_form_eV": {"r²SCAN": 0.39}}, {"form": "D", "Ni": {"neighbours_A": {"Si": [2.22, 2.22], "Ti": [2.53, 2.53, 2.55, 2.78, 2.8]}, "next_atom_beyond_those_A": 3.61, "Voronoi_volume_A3": 16.2, "from_the_nearest_Si_site_A": 1.48, "Bader_charge_e": -1.05, "moment_muB": -0.0}, "emptiest_Si_site_before_it_was_emptied": {"neighbours_A": {"Si": [2.52, 2.52, 2.67, 2.79, 2.79, 3.19, 3.19, 3.19, 3.19], "Ti": [2.55, 2.55, 2.74, 2.74, 2.78]}, "next_atom_beyond_those_A": 4.18, "Voronoi_volume_A3": 13.9}, "nearest_atom_to_that_site_now_A": 1.5, "Ni_to_that_A": 1.5, "over_the_lowest_form_eV": {"r²SCAN": 0.56}}], "main_hops": [{"hop": 1, "between_forms": ["C", "D"], "atoms_that_move_A": [["Ni", 1.56]], "Ni_at_the_top": {"neighbours_A": {"Si": [2.27, 2.38], "Ti": [2.5, 2.53, 2.55, 2.65]}, "next_atom_beyond_those_A": 3.02, "Voronoi_volume_A3": 15.6, "Bader_charge_e": -0.82, "moment_muB": -0.0}, "top_over_its_two_ends_eV": {"r²SCAN": [0.25, 0.08]}, "top_over_the_lowest_form_eV": {"r²SCAN": 0.64}}, {"hop": 2, "between_forms": ["C", "B"], "atoms_that_move_A": [["Si", 2.64]], "Si_at_the_top": {"neighbours_A": {"Si": [2.44], "Ti": [2.46, 2.52], "Ni": [2.49]}, "next_atom_beyond_those_A": 2.86, "Voronoi_volume_A3": 17.2, "Bader_charge_e": -0.56, "moment_muB": 0.0}, "top_over_its_two_ends_eV": {"r²SCAN": [0.46, 0.61]}, "top_over_the_lowest_form_eV": {"r²SCAN": 0.85}}], "lowest_route_in_any_direction": {"hops_in_a_repeat": 14, "repeat_A": 4.75, "highest_hop": 2, "migration_barrier_eV": {"r²SCAN": 0.85, "PBEsol": 0.8, "RPBE": 0.78}}}], "at_the_boundary": [{"defect": "Ni in place of Si, with one Si vacancy", "searched": {"PET-MAD": {"starts": 292, "forms": 341, "paths": 1141}, "r²SCAN": {"forms": 48, "paths": 25, "further_tops_looked_at": 49}}, "forms": [{"form": "A", "Ni": {"height_A": 0.43, "neighbours_A": {"Si": [2.33, 2.35, 2.37, 2.43, 2.44], "Ti": [2.52, 2.67, 2.71]}, "next_atom_beyond_those_A": 2.98, "Voronoi_volume_A3": 13.1, "from_the_nearest_Si_site_A": 0.79, "Bader_charge_e": -0.7, "moment_muB": 0.0}, "emptiest_Si_site_before_it_was_emptied": {"height_A": 0.4, "neighbours_A": {"Si": [2.51, 2.68, 2.72, 2.98, 3.13], "Ti": [2.52, 2.59, 2.6, 2.62, 2.71, 2.74]}, "next_atom_beyond_those_A": 3.17, "Voronoi_volume_A3": 14.1}, "nearest_atom_to_that_site_now_A": 2.43, "Ni_to_that_A": 4.43, "over_the_lowest_form_eV": {"r²SCAN": 0.0}}, {"form": "B", "Ni": {"height_A": 0.5, "neighbours_A": {"Si": [2.35, 2.35, 2.37, 2.5, 2.5, 2.91], "Ti": [2.51, 2.66, 2.78]}, "next_atom_beyond_those_A": 2.98, "Voronoi_volume_A3": 13.0, "from_the_nearest_Si_site_A": 0.67, "Bader_charge_e": -0.64, "moment_muB": 0.0}, "emptiest_Si_site_before_it_was_emptied": {"height_A": 1.54, "neighbours_A": {"Si": [2.42, 2.61, 2.92, 2.94, 2.96], "Ti": [2.49, 2.51, 2.57, 2.62, 2.69]}, "next_atom_beyond_those_A": 3.13, "Voronoi_volume_A3": 14.0}, "nearest_atom_to_that_site_now_A": 2.12, "Ni_to_that_A": 4.49, "over_the_lowest_form_eV": {"r²SCAN": 0.04}}, {"form": "C", "Ni": {"height_A": 0.34, "neighbours_A": {"Si": [2.39, 2.41, 2.48, 2.52, 2.56, 2.56], "Ti": [2.55, 2.58, 2.75, 2.92]}, "next_atom_beyond_those_A": 3.26, "Voronoi_volume_A3": 12.7, "from_the_nearest_Si_site_A": 0.25, "Bader_charge_e": -0.56, "moment_muB": 0.0}, "emptiest_Si_site_before_it_was_emptied": {"height_A": 1.54, "neighbours_A": {"Si": [2.42, 2.61, 2.92, 2.94, 2.96], "Ti": [2.49, 2.51, 2.57, 2.62, 2.69]}, "next_atom_beyond_those_A": 3.13, "Voronoi_volume_A3": 14.0}, "nearest_atom_to_that_site_now_A": 2.07, "Ni_to_that_A": 4.18, "over_the_lowest_form_eV": {"r²SCAN": 0.09}}, {"form": "D", "Ni": {"height_A": 1.38, "neighbours_A": {"Si": [2.37, 2.55, 2.56, 2.72, 2.79, 3.03], "Ti": [2.49, 2.53, 2.61, 2.71, 2.88]}, "next_atom_beyond_those_A": 3.04, "Voronoi_volume_A3": 13.2, "from_the_nearest_Si_site_A": 0.28, "Bader_charge_e": -0.59, "moment_muB": -0.0}, "emptiest_Si_site_before_it_was_emptied": {"height_A": 1.54, "neighbours_A": {"Si": [2.42, 2.61, 2.92, 2.94, 2.96], "Ti": [2.49, 2.51, 2.57, 2.62, 2.69]}, "next_atom_beyond_those_A": 3.13, "Voronoi_volume_A3": 14.0}, "nearest_atom_to_that_site_now_A": 2.14, "Ni_to_that_A": 4.84, "over_the_lowest_form_eV": {"r²SCAN": 0.46}}, {"form": "E", "Ni": {"height_A": 0.27, "neighbours_A": {"Si": [2.18, 2.25, 2.33, 2.33, 2.47], "Ti": [2.62]}, "next_atom_beyond_those_A": 2.93, "Voronoi_volume_A3": 13.7, "from_the_nearest_Si_site_A": 1.3, "Bader_charge_e": -0.72, "moment_muB": 0.0}, "emptiest_Si_site_before_it_was_emptied": {"height_A": 1.54, "neighbours_A": {"Si": [2.42, 2.61, 2.92, 2.94, 2.96], "Ti": [2.49, 2.51, 2.57, 2.62, 2.69]}, "next_atom_beyond_those_A": 3.13, "Voronoi_volume_A3": 14.0}, "nearest_atom_to_that_site_now_A": 2.15, "Ni_to_that_A": 3.9, "over_the_lowest_form_eV": {"r²SCAN": 0.67}}, {"form": "F", "Ni": {"height_A": 1.85, "neighbours_A": {"Si": [2.47, 2.48, 2.63, 2.91, 2.93], "Ti": [2.56, 2.6, 2.65, 2.82, 2.84]}, "next_atom_beyond_those_A": 3.22, "Voronoi_volume_A3": 15.2, "from_the_nearest_Si_site_A": 0.34, "Bader_charge_e": -0.57, "moment_muB": 0.0}, "emptiest_Si_site_before_it_was_emptied": {"height_A": 1.54, "neighbours_A": {"Si": [2.42, 2.61, 2.92, 2.94, 2.96], "Ti": [2.49, 2.51, 2.57, 2.62, 2.69]}, "next_atom_beyond_those_A": 3.13, "Voronoi_volume_A3": 14.0}, "nearest_atom_to_that_site_now_A": 2.09, "Ni_to_that_A": 2.09, "over_the_lowest_form_eV": {"r²SCAN": 0.72}}, {"form": "G", "Ni": {"height_A": 0.23, "neighbours_A": {"Si": [2.43, 2.45, 2.49, 2.53, 2.55, 2.61], "Ti": [2.54, 2.62, 2.83, 2.9]}, "next_atom_beyond_those_A": 3.3, "Voronoi_volume_A3": 13.6, "from_the_nearest_Si_site_A": 0.31, "Bader_charge_e": -0.49, "moment_muB": 0.0}, "emptiest_Si_site_before_it_was_emptied": {"height_A": 1.75, "neighbours_A": {"Si": [2.44, 2.5, 2.56, 2.76, 2.84], "Ti": [2.55, 2.57, 2.66, 2.7, 2.9]}, "next_atom_beyond_those_A": 3.24, "Voronoi_volume_A3": 13.8}, "nearest_atom_to_that_site_now_A": 1.97, "Ni_to_that_A": 2.47, "over_the_lowest_form_eV": {"r²SCAN": 1.08}}, {"form": "H", "Ni": {"height_A": 0.31, "neighbours_A": {"Si": [2.15, 2.19, 2.26, 2.26]}, "next_atom_beyond_those_A": 2.51, "Voronoi_volume_A3": 12.7, "from_the_nearest_Si_site_A": 1.43, "Bader_charge_e": -0.94, "moment_muB": 0.0}, "emptiest_Si_site_before_it_was_emptied": {"height_A": 1.54, "neighbours_A": {"Si": [2.42, 2.61, 2.92, 2.94, 2.96], "Ti": [2.49, 2.51, 2.57, 2.62, 2.69]}, "next_atom_beyond_those_A": 3.13, "Voronoi_volume_A3": 14.0}, "nearest_atom_to_that_site_now_A": 1.98, "Ni_to_that_A": 4.04, "host_atoms_well_off_their_sites": 1, "over_the_lowest_form_eV": {"r²SCAN": 1.2}}, {"form": "I", "Ni": {"height_A": 1.55, "neighbours_A": {"Si": [2.34, 2.47, 2.68, 2.72, 2.99, 3.01], "Ti": [2.53, 2.53, 2.55, 2.62, 2.85]}, "next_atom_beyond_those_A": 3.39, "Voronoi_volume_A3": 13.5, "from_the_nearest_Si_site_A": 0.23, "Bader_charge_e": -0.69, "moment_muB": 0.0}, "emptiest_Si_site_before_it_was_emptied": {"height_A": 4.16, "neighbours_A": {"Si": [2.51, 2.53, 2.77, 2.78, 2.78, 2.92, 3.15, 3.19, 3.21], "Ti": [2.55, 2.55, 2.74, 2.74, 2.83]}, "next_atom_beyond_those_A": 4.18, "Voronoi_volume_A3": 13.9}, "nearest_atom_to_that_site_now_A": 2.38, "Ni_to_that_A": 2.98, "over_the_lowest_form_eV": {"r²SCAN": 1.53}}], "main_hops": [{"hop": 1, "between_forms": ["one that isn't listed", "one that isn't listed"], "atoms_that_move_A": [["Si", 3.06], ["Si", 1.29]], "Si_at_the_top": {"height_A": 0.12, "neighbours_A": {"Ni": [2.16], "Si": [2.33, 2.42, 2.71], "Ti": [2.56, 2.67]}, "next_atom_beyond_those_A": 3.08, "Voronoi_volume_A3": 15.5, "Bader_charge_e": -0.17, "moment_muB": 0.0}, "top_over_the_lowest_form_eV": {"r²SCAN": 1.45}}, {"hop": 2, "between_forms": ["H", "G"], "atoms_that_move_A": [["Si", 1.66], ["Ni", 1.43]], "Ni_at_the_top": {"height_A": 0.17, "neighbours_A": {"Si": [2.26, 2.31, 2.37, 2.43, 2.53], "Ti": [2.55, 2.74]}, "next_atom_beyond_those_A": 3.06, "Voronoi_volume_A3": 13.9, "Bader_charge_e": -0.58, "moment_muB": 0.0}, "top_over_its_two_ends_eV": {"r²SCAN": [0.27, 0.39]}, "top_over_the_lowest_form_eV": {"r²SCAN": 1.47}}, {"hop": 3, "between_forms": ["E", "H"], "atoms_that_move_A": [["Si", 1.82]], "Si_at_the_top": {"height_A": 1.09, "neighbours_A": {"Ni": [2.2], "Si": [2.3, 2.77, 2.86], "Ti": [2.47, 2.58, 2.64]}, "next_atom_beyond_those_A": 3.3, "Voronoi_volume_A3": 16.1, "Bader_charge_e": -0.49, "moment_muB": 0.0}, "top_over_its_two_ends_eV": {"r²SCAN": [0.83, 0.3]}, "top_over_the_lowest_form_eV": {"r²SCAN": 1.5}}, {"hop": 4, "between_forms": ["one that isn't listed", "one that isn't listed"], "atoms_that_move_A": [["Si", 2.58], ["Si", 1.03]], "Si_at_the_top": {"height_A": 3.48, "neighbours_A": {"Si": [2.35, 2.54, 2.68], "Ti": [2.51, 2.55, 2.58, 2.6]}, "next_atom_beyond_those_A": 3.07, "Voronoi_volume_A3": 15.6, "Bader_charge_e": -0.73, "moment_muB": -0.0}, "top_over_the_lowest_form_eV": {"r²SCAN": 1.61}}, {"hop": 5, "between_forms": ["F", "I"], "atoms_that_move_A": [["Si", 2.58], ["Ni", 2.31]], "Ni_at_the_top": {"height_A": 1.48, "neighbours_A": {"Si": [2.33, 2.57, 2.61, 2.68, 2.84, 2.95], "Ti": [2.52, 2.53, 2.54, 2.62, 2.88]}, "next_atom_beyond_those_A": 3.35, "Voronoi_volume_A3": 13.3, "Bader_charge_e": -0.69, "moment_muB": 0.0}, "top_over_its_two_ends_eV": {"r²SCAN": [0.95, 0.14]}, "top_over_the_lowest_form_eV": {"r²SCAN": 1.67}}, {"hop": 6, "between_forms": ["I", "D"], "atoms_that_move_A": [["Si", 2.34], ["Si", 2.34]], "Si_at_the_top": {"height_A": 2.13, "neighbours_A": {"Si": [2.31, 2.48, 2.57], "Ti": [2.5, 2.51, 2.54, 2.56]}, "next_atom_beyond_those_A": 2.92, "Voronoi_volume_A3": 14.1, "Bader_charge_e": -0.87, "moment_muB": 0.0}, "top_over_its_two_ends_eV": {"r²SCAN": [0.14, 1.21]}, "top_over_the_lowest_form_eV": {"r²SCAN": 1.67}}, {"hop": 7, "between_forms": ["one that isn't listed", "one that isn't listed"], "atoms_that_move_A": [["Si", 2.53]], "Si_at_the_top": {"height_A": 0.54, "neighbours_A": {"Ti": [2.52, 2.65], "Si": [2.52, 2.58, 2.63, 2.75, 2.96]}, "next_atom_beyond_those_A": 3.18, "Voronoi_volume_A3": 17.4, "Bader_charge_e": -0.36, "moment_muB": -0.0}, "top_over_the_lowest_form_eV": {"r²SCAN": 1.68}}], "lowest_route_along_[10-1]": {"hops_in_a_repeat": 11, "repeat_A": {"[10-1]": 4.88, "normal to [10-1]": 0.0}, "highest_hop": 3, "migration_barrier_eV": {"r²SCAN": 1.5, "PBEsol": 1.69, "RPBE": 1.49}}, "lowest_route_along_the_normal_to_[10-1]": {"hops_in_a_repeat": 22, "repeat_A": {"[10-1]": 1.38, "normal to [10-1]": 7.48}, "highest_hop": 7, "migration_barrier_eV": {"r²SCAN": 1.68, "PBEsol": 1.78, "RPBE": 1.58}}}], "result": {"in the perfect crystal": {"migration_barrier_eV": {"r²SCAN": 0.85, "PBEsol": 0.8, "RPBE": 0.78}}, "along [10-1]": {"migration_barrier_eV": {"r²SCAN": 1.5, "PBEsol": 1.69, "RPBE": 1.49}}, "along the normal to [10-1]": {"migration_barrier_eV": {"r²SCAN": 1.68, "PBEsol": 1.78, "RPBE": 1.58}}, "segregation_energy_eV_negative_if_bound": {"r²SCAN": -2.05, "PBEsol": -2.02, "RPBE": -1.81}, "easiest_top_over_the_lowest_state_in_the_perfect_crystal_eV": {"r²SCAN": -0.55, "PBEsol": -0.33, "RPBE": -0.32}, "easiest_direction_less_the_perfect_crystal_eV": {"r²SCAN": 0.65, "PBEsol": 0.89, "RPBE": 0.71}, "agreement": "The methods agree on the sign. In r²SCAN, PBEsol and RPBE the migration barrier is higher along the boundary. They span 0.24 eV, or 27% of the largest.", "with_the_segregation_energy_counted": {"about": "That difference plus the segregation energy is the change in the activation energy of the flux that this defect carries, while it's dilute and in equilibrium with the perfect crystal. A strongly bound one soon fills its sites, and then gains less. Another defect may carry more.", "easiest_direction_less_the_perfect_crystal_eV": {"r²SCAN": -1.4, "PBEsol": -1.13, "RPBE": -1.1}, "agreement": "The methods agree on the sign. In r²SCAN, PBEsol and RPBE that flux has a lower activation energy along the boundary. They span 0.30 eV, or 21% of the largest."}, "log10_rates": {"about": "The common logarithm of (kT/h) exp(−E/kT), per second, with that migration barrier as E. The prefactor is assumed, and entropies and correlation are left out, so it may be off by a few powers of ten. It's for a defect that is already there.", "at_100_C": {"easiest direction": {"r²SCAN": -7.4, "PBEsol": -9.9, "RPBE": -7.2, "spread": 2.7}, "perfect crystal": {"r²SCAN": 1.4, "PBEsol": 2.1, "RPBE": 2.4, "spread": 1.0}}, "at_400_C": {"easiest direction": {"r²SCAN": 1.9, "PBEsol": 0.5, "RPBE": 2.0, "spread": 1.5}, "perfect crystal": {"r²SCAN": 6.8, "PBEsol": 7.2, "RPBE": 7.3, "spread": 0.5}}}}, "structures": {"of": "Ni in place of Si, with one Si vacancy, at the boundary, relaxed in r²SCAN", "cell_A": [[6.2638, 7.4844, 0.0], [-3.5063, 7.4844, 0.0], [0.0, 0.0, 27.4326]], "boundary_at_z_A": 13.72, "symbols": "Ti Ti Ti Ti Ti Ti Ti Ti Si Si Si Si Si Si Si Si Si Si Si Si Si Si Si Si Ti Ti Ti Ti Ti Ti Ti Ti Ti Ti Ti Ti Ti Ti Ti Ti Ti Ti Ti Ti Ti Ti Ti Ti Ti Ti Ti Ti Ti Ti Ti Ti Ti Ti Ti Ti Ti Ti Ti Ti Si Si Si Si Si Si Si Si Si Si Si Si Si Si Si Si Si Si Si Si Si Si Si Si Si Si Si Si Si Si Si Si Si Si Si Si Si Si Si Si Si Si Si Si Si Si Si Si Si Si Si Si Si Si Si Si Si Si Si Si Si Si Si Si Si Si Si Si Si Si Si Si Si Si Si Si Si Si Ni", "lowest_form_A": [[1.4, 2.96, 0.41], [2.74, 5.87, 0.96], [4.99, 6.91, 25.63], [3.79, 4.06, 26.09], [2.78, 10.45, 0.41], [4.12, 13.36, 0.96], [6.37, 14.4, 25.63], [5.17, 11.55, 26.09], [5.22, 5.35, 0.4], [2.6, 0.58, 0.45], [0.2, 0.77, 0.92], [3.83, 3.39, 1.12], [1.33, 4.38, 25.55], [2.51, 1.89, 25.68], [2.54, 6.44, 25.9], [4.92, 1.69, 26.01], [6.6, 12.84, 0.4], [3.98, 8.06, 0.45], [1.58, 8.26, 0.92], [5.21, 10.88, 1.12], [2.71, 11.86, 25.55], [3.89, 9.37, 25.68], [3.92, 13.92, 25.9], [6.3, 9.17, 26.01], [5.12, 6.96, 2.62], [5.02, 2.36, 3.24], [2.58, 3.49, 5.0], [3.84, 6.35, 5.56], [0.03, -0.02, 7.27], [1.29, 2.85, 7.84], [3.75, 3.97, 9.58], [5.0, 6.84, 10.16], [1.22, 0.5, 11.86], [2.44, 3.36, 12.42], [4.89, 4.51, 14.15], [3.59, 1.72, 14.63], [1.18, 0.57, 16.39], [1.27, 5.2, 16.9], [3.7, 4.02, 18.69], [2.43, 1.15, 19.23], [6.22, 7.49, 20.98], [4.96, 4.62, 21.53], [2.51, 3.48, 23.24], [1.23, 0.62, 23.86], [6.5, 14.44, 2.62], [6.4, 9.84, 3.24], [3.96, 10.97, 5.0], [5.22, 13.83, 5.55], [1.41, 7.46, 7.28], [2.67, 10.33, 7.86], [5.11, 11.45, 9.57], [6.39, 14.31, 10.15], [2.56, 7.99, 11.98], [3.83, 10.88, 12.4], [6.28, 12.01, 14.14], [4.81, 9.34, 14.69], [2.52, 8.05, 16.33], [2.64, 12.69, 16.93], [5.07, 11.5, 18.7], [3.8, 8.64, 19.23], [7.6, 14.98, 20.97], [6.34, 12.11, 21.53], [3.89, 10.96, 23.24], [2.61, 8.1, 23.86], [2.57, 1.93, 2.67], [1.44, 4.49, 2.73], [3.88, 4.81, 3.24], [2.68, 7.35, 3.31], [1.4, 5.96, 4.98], [3.76, 1.0, 5.02], [1.31, 1.34, 5.52], [5.03, 3.87, 5.59], [3.74, 2.46, 7.24], [2.57, 4.99, 7.31], [5.01, 5.33, 7.83], [2.46, 0.37, 7.88], [2.57, 6.44, 9.56], [4.9, 1.49, 9.61], [2.45, 1.84, 10.07], [1.3, 4.34, 10.14], [4.91, 2.98, 11.96], [3.74, 5.58, 12.02], [3.63, 0.91, 12.21], [1.31, 5.72, 12.26], [1.06, 1.99, 14.18], [3.85, 6.96, 14.2], [2.45, 4.12, 14.85], [3.71, 5.6, 16.33], [4.89, 3.04, 16.4], [2.44, 2.7, 16.92], [3.61, 0.19, 16.99], [4.87, 1.56, 18.65], [2.53, 6.5, 18.7], [4.96, 6.17, 19.2], [1.25, 3.62, 19.27], [2.52, 5.03, 20.92], [3.68, 2.48, 21.0], [1.24, 2.14, 21.5], [3.78, 7.1, 21.56], [3.67, 1.0, 23.24], [1.36, 5.97, 23.27], [3.81, 5.61, 23.76], [4.95, 3.09, 23.83], [3.95, 9.42, 2.67], [2.82, 11.97, 2.73], [5.26, 12.3, 3.24], [4.06, 14.83, 3.3], [2.78, 13.44, 4.97], [5.14, 8.49, 5.02], [2.69, 8.82, 5.53], [6.4, 11.35, 5.58], [5.11, 9.94, 7.23], [3.95, 12.47, 7.31], [6.39, 12.81, 7.82], [3.85, 7.86, 7.9], [3.94, 13.93, 9.53], [6.27, 8.97, 9.58], [3.82, 9.31, 10.11], [2.67, 11.85, 10.18], [6.26, 10.47, 11.91], [5.11, 13.03, 11.96], [5.01, 8.38, 12.31], [2.7, 13.28, 12.35], [5.0, 14.43, 14.17], [7.5, 14.34, 14.45], [3.8, 11.72, 14.84], [5.09, 13.1, 16.33], [6.23, 10.53, 16.47], [3.77, 10.2, 16.93], [5.0, 7.66, 16.85], [6.24, 9.02, 18.65], [3.9, 13.99, 18.71], [6.35, 13.64, 19.2], [2.63, 11.11, 19.27], [3.9, 12.51, 20.93], [5.06, 9.97, 21.0], [2.62, 9.62, 21.5], [5.16, 14.58, 21.56], [5.05, 8.48, 23.24], [2.74, 13.45, 23.27], [5.19, 13.09, 23.76], [6.33, 10.57, 23.83], [6.2, 7.31, 14.14]], "top_of_the_easiest_route_A": [[1.4, 2.96, 0.41], [2.74, 5.87, 0.96], [4.99, 6.91, 25.63], [3.79, 4.06, 26.09], [2.78, 10.45, 0.41], [4.12, 13.36, 0.96], [6.37, 14.4, 25.63], [5.17, 11.55, 26.09], [5.22, 5.35, 0.4], [2.6, 0.58, 0.45], [0.2, 0.77, 0.92], [3.83, 3.39, 1.12], [1.33, 4.38, 25.55], [2.51, 1.89, 25.68], [2.54, 6.44, 25.9], [4.92, 1.69, 26.01], [6.6, 12.84, 0.4], [3.98, 8.06, 0.45], [1.58, 8.26, 0.92], [5.21, 10.88, 1.12], [2.71, 11.86, 25.55], [3.89, 9.37, 25.68], [3.92, 13.92, 25.9], [6.3, 9.17, 26.01], [5.13, 6.98, 2.63], [5.03, 2.38, 3.24], [2.6, 3.52, 5.0], [3.86, 6.4, 5.55], [0.05, 0.04, 7.28], [1.31, 2.9, 7.86], [3.76, 4.03, 9.5], [5.04, 6.92, 10.22], [1.26, 0.56, 11.87], [2.48, 3.5, 12.42], [4.93, 4.42, 14.14], [3.52, 1.61, 14.67], [1.13, 0.5, 16.36], [1.26, 5.12, 16.88], [3.67, 3.98, 18.67], [2.4, 1.08, 19.27], [6.21, 7.45, 20.96], [4.95, 4.59, 21.54], [2.5, 3.46, 23.24], [1.23, 0.6, 23.86], [6.51, 14.46, 2.63], [6.41, 9.86, 3.24], [3.98, 11.01, 5.0], [5.24, 13.87, 5.55], [1.43, 7.51, 7.27], [2.7, 10.39, 7.86], [5.15, 11.52, 9.56], [6.42, 14.39, 10.15], [2.56, 8.13, 11.93], [3.82, 10.91, 12.39], [6.24, 11.97, 14.13], [4.92, 9.07, 14.55], [2.48, 7.99, 16.35], [2.62, 12.6, 16.91], [5.05, 11.43, 18.68], [3.78, 8.59, 19.24], [7.59, 14.94, 20.96], [6.33, 12.07, 21.54], [3.88, 10.94, 23.23], [2.61, 8.08, 23.86], [2.58, 1.95, 2.67], [1.45, 4.5, 2.74], [3.88, 4.83, 3.24], [2.68, 7.37, 3.3], [1.42, 5.99, 4.97], [3.77, 1.04, 5.02], [1.33, 1.37, 5.52], [5.04, 3.91, 5.58], [3.76, 2.5, 7.22], [2.59, 5.05, 7.31], [5.04, 5.4, 7.81], [2.49, 0.42, 7.87], [2.62, 6.5, 9.6], [4.93, 1.55, 9.59], [2.47, 1.92, 10.06], [1.35, 4.44, 10.21], [4.9, 3.17, 11.81], [4.12, 6.35, 12.63], [3.66, 1.08, 12.16], [1.34, 5.82, 12.25], [1.03, 2.02, 14.04], [5.99, 6.7, 14.64], [2.43, 3.82, 14.93], [3.73, 5.6, 16.32], [4.83, 2.97, 16.45], [2.39, 2.6, 17.0], [3.56, 0.14, 17.06], [4.84, 1.5, 18.69], [2.5, 6.45, 18.68], [4.94, 6.12, 19.21], [1.23, 3.58, 19.27], [2.51, 4.98, 20.91], [3.67, 2.45, 21.01], [1.23, 2.1, 21.51], [3.77, 7.06, 21.57], [3.66, 0.98, 23.24], [1.35, 5.94, 23.27], [3.8, 5.59, 23.76], [4.94, 3.07, 23.83], [3.96, 9.43, 2.67], [2.83, 11.99, 2.74], [5.26, 12.32, 3.24], [4.06, 14.85, 3.3], [2.8, 13.48, 4.97], [5.15, 8.53, 5.03], [2.7, 8.86, 5.53], [6.42, 11.39, 5.59], [5.14, 9.98, 7.24], [3.97, 12.53, 7.31], [6.42, 12.87, 7.82], [3.87, 7.92, 7.92], [3.97, 14.02, 9.54], [6.3, 9.05, 9.68], [3.88, 9.37, 10.15], [2.68, 11.94, 10.12], [6.26, 10.38, 11.94], [5.2, 13.04, 11.95], [2.81, 13.23, 12.27], [2.48, 9.54, 14.14], [4.87, 14.41, 14.09], [7.08, 14.28, 14.81], [3.86, 11.56, 14.84], [5.08, 13.03, 16.37], [6.18, 10.43, 16.39], [3.76, 10.11, 16.92], [4.94, 7.63, 16.94], [6.22, 8.97, 18.66], [3.87, 13.92, 18.72], [6.32, 13.58, 19.21], [2.6, 11.07, 19.26], [3.88, 12.47, 20.92], [5.04, 9.93, 21.0], [2.61, 9.59, 21.51], [5.15, 14.54, 21.58], [5.04, 8.46, 23.24], [2.73, 13.43, 23.27], [5.18, 13.07, 23.77], [6.32, 10.55, 23.83], [2.63, 5.84, 14.17]]}, "run_times": ["search for forms and paths on the learned potential PET-MAD (143 atoms): 4,473 s on 16 vCPUs (Intel Xeon).", "r²SCAN relaxations of forms, paths and saddles in the DFT code, 28 runs (143 atoms): 17 to 235 s each on one H100.", "force constants on the learned potential PET-MAD, from which DFT's optimiser starts, 23 runs (143 atoms): 35 to 277 s each on 8 vCPUs (AMD EPYC, Intel Xeon).", "search for forms and paths on the learned potential PET-MAD, 16 runs (95 to 143 atoms): 2 to 1,014 s each on 8 vCPUs (AMD EPYC, Intel Xeon).", "r²SCAN single point, with a search for lower electronic states, in the DFT code, 23 runs (95 to 144 atoms): 22 to 42 s each on one H100.", "PBEsol stresses of the perfect crystal, for its lattice, in the DFT code (6 atoms): 76 s on 16 vCPUs (AMD EPYC).", "PBEsol single point, with a search for lower electronic states, in the DFT code, 9 runs (95 to 144 atoms): 16 to 26 s each on one H100.", "RPBE stresses of the perfect crystal, for its lattice, in the DFT code (6 atoms): 59 s on 16 vCPUs (AMD EPYC).", "RPBE single point, with a search for lower electronic states, in the DFT code, 9 runs (95 to 144 atoms): 16 to 30 s each on one H100.", "r²SCAN relaxations of forms, paths and saddles in the DFT code, 17 runs (95 atoms): 307 to 1,504 s each on 8 vCPUs (AMD EPYC 9755).", "r²SCAN single point, with a search for lower electronic states, in the DFT code (96 atoms): 307 s on 8 vCPUs (AMD EPYC).", "PBEsol single point, with a search for lower electronic states, in the DFT code (96 atoms): 206 s on 8 vCPUs (AMD EPYC).", "RPBE single point, with a search for lower electronic states, in the DFT code (96 atoms): 165 s on 8 vCPUs (AMD EPYC)."]}